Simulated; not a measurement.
{"formula": "Rh5Be7", "space_group": "Immm", "property": "orbital make-up of the electronic states", "method": {"name": "r²SCAN, with Löwdin's projections of the states", "program": "our DFT code", "known_error": "In our tests on 61 crystals, our DFT code and VASP agreed within 0.05 eV on a centre and 1 point on a share nine times in ten, but another choice of orbitals often changes a share by 10 to 60% of itself, and typically moves a centre by 0.1 eV, or by 0.3 for an early metal's d and 0.7 for a metal's p."}, "notes": ["Our DFT code projects the states on free atoms' orbitals, made orthogonal by Löwdin's method, and our own script averages over energy, so counts and shares are approximate.", "A shell's centre is the mean energy of the middle 80% of its filled states, over all its element's atoms, and its marks are the means around their 10% and 90% points. Its count includes its share of the bonds, so a formally empty shell has one too.", "Energies are from the Fermi level, and states are counted down to −12 eV. A shell may have gaps between its marks, so its centre is a mean and needn't be a level. Weight in a distant band can pull a mark far out, and the centre too.", "Densities of states are of both spins, and are converged to about 5%, except beside narrow peaks and in dips. Those at the Fermi level are averaged over about 0.1 eV, so beside a steep edge they take in its tail."], "caution": "Some of these results are doubtful; see the notes after them.", "values": {"filled_shells": {"Rh 4d": {"electrons_per_atom": 8.3, "centre_eV": -2.86, "lower_mark_eV": -5.3, "upper_mark_eV": -1.0}}, "states_at_the_fermi_level_per_eV_per_atom": 0.22, "mean_states_per_eV_per_atom_in_ranges_from_the_fermi_level": {"−1.5 to 0 eV": 0.65, "−0.3 to 0 eV": 0.24, "0 to 0.3 eV": 0.2, "0 to 1.5 eV": 0.18}, "shares_at_the_fermi_level_percent": {"Rh 4d": 60, "the rest": 40}, "states_at_the_fermi_level_per_eV_per_atom_of_its_element": {"Rh 4d": 0.32}}, "structure": {"cell": {"a": 3.832, "b": 5.599, "c": 11.43}, "sites": [["Rh", "2a", 0, 0, 0], ["Rh", "4i", 0, 0, 0.3571], ["Rh", "4j", 0.5, 0, 0.1726], ["Be", "2d", 0.5, 0, 0.5], ["Be", "4h", 0, 0.2802, 0.5], ["Be", "8l", 0, 0.2382, 0.1723]], "relaxed_in": "r²SCAN", "starting_structure": "a guess, made by putting other elements into another crystal's structure, and relaxing or resizing it with learned potentials"}, "ground_state": {"method": "r²SCAN", "program": "our DFT code", "energy_above_hull_meV_per_atom": 1, "magnetic_order": "none"}, "notes_on_the_results": {"notes": ["Within 1.5 eV of the Fermi level the density of states, per eV and atom and averaged over about 0.1 eV, is highest (1.16) at −1.10 eV. It stays above half of that from −2.58 to −0.78 eV, which reaches beyond those 1.5 eV. Within 1.5 eV of the Fermi level it is lowest (0.13) at +0.75 eV.", "The rest of the states lies in shells that aren't named, such as most elements' outer s, or in no orbital, as between the atoms. At the Fermi level it is so large that the named shells are a poor description. Most metals' empty p shells aren't projected on, so their neighbours' counts and shares take in part of that weight."]}, "run_times": {"this_property": ["Our DFT code, r²SCAN single point with density of states (12 atoms, 10×10×10 k-mesh, 18×18×18 k-mesh for the density of states): 64 s on 16 vCPUs (Intel Xeon)."]}}